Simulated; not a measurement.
{"formula": "Fr2NbBr4Cl2", "space_group": "I4/mmm", "property": "a calculation that gave no result", "of": {"calculation": "magnetocrystalline anisotropy", "settings": {"functional": "r2SCAN", "self-consistent": false}}, "method": {"name": "magnetocrystalline anisotropy, for the crystal as relaxed in r²SCAN+rVV10", "program": "dft"}, "notes": ["The remaining notes are on the crystal's structure and ground state.", "Nearly all the compounds of Fr from which the hull is built are copies of like elements' compounds, so a missing competing phase is likelier than usual.", "Without a U, the gap in r²SCAN+rVV10 of a compound with moments on an open d shell can be several times too narrow.", "r²SCAN+rVV10 can choose the wrong magnetic order, or give one to a crystal that really has none."], "structure": {"cell": {"a": 7.677, "c": 10.427}, "sites": [["Fr", "4d", 0, 0.5, 0.25], ["Nb", "2a", 0, 0, 0], ["Br", "8h", 0.2403, 0.2403, 0], ["Cl", "4e", 0, 0, 0.229]], "relaxed_in": "r²SCAN+rVV10", "starting_structure": "a guess, made by putting other elements into another crystal's structure, with its cell estimated from like compounds, by learned potentials and a fit to DFT's volumes"}, "ground_state": {"method": "r²SCAN+rVV10", "program": "dft", "energy_above_hull_meV_per_atom": 0, "magnetic_order": "antiferromagnetic"}, "notes_on_the_results": {"notes": ["The anisotropy is not settled, since the spins' response to spin–orbit coupling could not be solved in second variation. Self-consistent runs, which don't need that response, weren't made."]}, "run_times": {"this_calculation": ["r²SCAN single point with force-theorem magnetic anisotropy, stopped by an error (18 atoms, 32 k-points, spin-polarised): 99 s on 16 vCPUs (Intel Xeon).", "r²SCAN single point (18 atoms, 32 k-points, spin-polarised): 1.8 min on 4 vCPUs (Intel Xeon).", "pymatgen, Ewald sums of magnetic dipoles: 1 s on 4 vCPUs (AMD EPYC).", "Together these used 34 vCPU-minutes."]}}